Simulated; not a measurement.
{"formula": "Gd10Si8O3", "space_group": "P6/mmm", "property": "Bader charges", "method": {"name": "r²SCAN, with Bader's analysis of the density", "program": "our DFT code", "known_error": "In our tests on over 100 crystals, our DFT code's and VASP's mean charges of an element differed by 0.01 e in the median, and by about 0.3 e at most, in perchlorates, where our DFT code's match a calculation with all the electrons."}, "notes": ["Sites are numbered by element in the order of the structure's list, and are given only where an element's atoms differ by 0.05 e or more.", "A Bader charge is not an oxidation state: in a salt it's usually smaller, and in an alloy it also counts how the atoms share the space.", "Our own script averages the atoms' charges, and gives any maximum of the density on a bond between two like atoms of a non-metal or metalloid to those atoms.", "Electrons between the atoms, as in an electride, count as an atom's unless the density has a maximum there.", "The remaining notes are on the crystal's structure and ground state.", "r²SCAN can choose the wrong magnetic order in a metal."], "caution": "The crystal's structure or ground state is in some doubt; see the notes after the results.", "values": {"mean_charges_e": {"Gd": 1.53, "Si": -1.38, "O": -1.42}, "charges_of_unlike_sites_e": {"Si1": -2.02, "Si2": -1.16}, "mean_basin_volumes_Å3": {"Gd": 17.9, "Si": 25.8, "O": 13.2}}, "structure": {"cell": {"a": 10.525, "c": 4.429}, "sites": [["Gd", "1a", 0, 0, 0], ["Gd", "3g", 0.5, 0, 0.5], ["Gd", "6l", 0.2119, 0.4238, 0], ["Si", "2d", "1/3", "2/3", 0.5], ["Si", "6k", 0.2233, 0, 0.5], ["O", "3f", 0.5, 0, 0]], "relaxed_in": "r²SCAN", "starting_structure": "a guess, made by putting other elements into another crystal's structure, and relaxing or resizing it with learned potentials"}, "ground_state": {"method": "r²SCAN", "program": "our DFT code", "energy_above_hull_meV_per_atom": 86, "magnetic_order": "ferrimagnetic", "kind_of_order_is_decided_in_this_method": false}, "notes_on_the_results": {"notes": ["The remaining notes are on the crystal's structure and ground state.", "The magnetic order is undecided, since the lowest states are too close to rank with confidence."]}, "run_times": {"this_property": ["Our DFT code, r²SCAN single point with Bader charges (21 atoms, 275 k-points, spin-polarised): 96 s on 16 vCPUs (AMD EPYC)."]}}